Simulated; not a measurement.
{"formula": "LaIr2Al10", "space_group": "Cmcm", "property": "plasma frequency and Fermi velocity", "method": {"name": "r²SCAN", "program": "The DFT code and BoltzTraP2 26.3.1", "known_error": "In our tests on 28 metals, its plasma frequencies missed the measured ones by 13% in the median and were mostly too high, most of all in the magnets Fe and FeSn, at 1.7 and 2.6 times the measured."}, "notes": ["BoltzTraP2 interpolated the bands from 616 irreducible k-points. The sums over the Fermi surface are at 300 K, without spin–orbit coupling. The plasma frequency is Drude's, unscreened. All electrons are taken to have one mean free path λ, which isn't calculated. Correlations that make electrons heavier are left out."], "structure": {"cell": {"a": 9.056, "b": 10.329, "c": 9.162}, "sites": [["La", "4c", 0, 0.1246, 0.25], ["Ir", "8d", 0.25, 0.25, 0], ["Al", "8e", 0.2226, 0, 0], ["Al", "8f", 0, 0.1602, 0.6041], ["Al", "8f", 0, 0.3803, 0.054], ["Al", "8g", 0.1456, 0.628, 0.25], ["Al", "8g", 0.2294, 0.3691, 0.25]], "relaxed_in": "r²SCAN", "starting_structure": "a guess, made by putting other elements into another crystal's structure, and relaxing or resizing it with learned potentials"}, "values": {"plasma_frequency_eV": 2.57, "rms_fermi_velocity_1e5_m_per_s": 3.58, "resistivity_times_mean_free_path_1e-16_ohm_m2": 29.8, "lowest_plasma_frequency_eV": 2.38, "highest_plasma_frequency_eV": 2.84, "resistivity_times_mean_free_path_along_best_axis_1e-16_ohm_m2": 22.9, "resistivity_times_mean_free_path_along_worst_axis_1e-16_ohm_m2": 37.1}, "ground_state": {"method": "r²SCAN", "program": "dft", "energy_above_hull_meV_per_atom": 0, "magnetic_order": "none"}, "notes_on_the_results": {"notes": ["The plasma frequency is 2.84 eV along c, 2.46 along a and 2.38 along b, with a root mean square of 2.57. On their own k-mesh, these sums have 0.33 states per eV and atom at the Fermi level.", "The resistivity times λ is 22.9 × 10⁻¹⁶ Ω m² along c, 33.2 along a and 37.1 along b, with a harmonic mean of 29.8."]}, "run_times": {"this_property": ["r²SCAN single point with band energies, 7 runs (26 atoms, 108 k-points): from 13 s (bands at 42 k-points) to 44 s (bands at 616 k-points) on 16 vCPUs (AMD EPYC), summing to 3.3 min.", "BoltzTraP2, band interpolation and Boltzmann transport, 4 runs (26 atoms, 7 bands): from 3 s (42 irreducible k-points) to 5 s (616 irreducible k-points) on 4 vCPUs (AMD EPYC), summing to 14 s.", "Together these used 54 vCPU-minutes."]}}